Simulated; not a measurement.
{"film": "amorphous SnO₂", "defect": "an oxygen vacancy", "series": "Oxygen vacancies in amorphous SnO₂, from site to site", "method": "Plane-wave PAW DFT in our DFT code, at the one k-point (¼, ¼, ¼) and at the film's own fixed lattice. r²SCAN found the structures, with the middle of a smooth cutoff at 330 eV in the searches and then at 540 eV. HSE06, DD-PBE0 and HISS are single points at those structures, at 510 eV. DD-PBE0 has 1/ε∞ = 0.259 of exact exchange, by the film's calculated ε∞, and HISS is a double range-separated hybrid. An even number of electrons was relaxed without spin, and then tested for a lower magnetic state in r²SCAN, but in the hybrids only at saddles with a narrow gap. \"HSE06, relaxed\" is no single point, but has each structure converged again in HSE06. At each charge DFT relaxed starting structures about the site, and for a full shell that stayed there a learned potential proposed more. The lowest form at the site was taken, which needn't be the lowest in the cell. Where hops were searched, it then settled, step by step, into any lower minimum that it reaches with its electrons kept, either over less than 0.2 eV or, if that minimum is no hop away, by a way no higher than its lowest hop. Values are for the settled form unless they say otherwise. A vacancy lies at that O site of the perfect film which is left over when all O are matched to those by the least movement, so it can move while trapped electrons stay on some of the same metals. An ionised one often settles at another site, and its main level then includes that move. Annealing, which wasn't done, would let an ionised one find lower sites and the glass close up further about it, and so raise its levels. Where no other start held two electrons, some moved metals or an O by 1 to 3 Å to make room for them, and how fast such a form arises is unknown. A hop moves an O or H by over 1.5 Å to another site, or changes what an H is bonded to. It keeps any trapped electrons at every minimum and saddle on its way, and in r²SCAN has a barrier back of at least 0.15 eV. Its barrier is r²SCAN's highest saddle over the start, with no zero-point energy or correction for images. Where it has several, those within 0.1 eV of that one were tested too, and some lower ones, as where its prefactor is large. Its rate adds the waiting time over any of them that lengthens the wait by a quarter or more in some method. An untested one may still be the slowest. A rate is along that one way, and counts no time in any minimum but the start. A hop's end may fall further. A single hop may be undone, so these aren't the activation energies of diffusion. Climbing-image nudged elastic bands (NEBs) ran towards the likeliest neighbouring minima. A saddle was sought at each hump, and any that converged was relaxed down both sides, until saddles, or NEBs with no hump, joined the two ends, or a few rounds had run. The lowest hops found are given, with each sort of end in turn. Rates are from harmonic transition-state theory with quantum modes and no thermal expansion, times Skodje and Truhlar's tunnelling factor for a parabolic barrier. A prefactor is one saddle's rate divided by exp(−barrier/kT), so it includes the zero-point energy, which the barrier leaves out. Every method's rate has r²SCAN's prefactor, in which any other mode within 15 cm⁻¹ of zero counts as 15. The modes are the whole cell's, at the lower cutoff. Structures and charges are r²SCAN's. A metal counts as bonded to O and to H within 2.6 and 2.35 Å for Sn. A bond to O is broken or made if it passes that by 0.15 Å on both sides. Coordinates are in Å from the O, the vacant site, the H or the middle of two H.", "film's_making": "The film is modelled by 6 cubic and periodic cells of 156 atoms, with no surface and no hydrogen of their own. They're fully oxidised (Sn at +4), so no cation dopes them, and they have no carriers. A learned potential cooled each from a melt, at 30 K/ps from 1,900 to 700 K, at no pressure. r²SCAN relaxed the cells to zero pressure, though a cube keeps a shear stress, mostly of 1 to 2 GPa, and aged them: it put a vacancy (neutral, and +2) or a proton at each O, or a hydride beside each metal atom, relaxed, undid that and relaxed again, and kept forms that were over 0.04 eV lower with no O–O or metal–metal bond. A wider search can still find lower ones. A sputtered or ALD film isn't made so, and its structure may differ.", "known_errors": "A random sample of defects was repeated, across some tens of amorphous oxides of In or Sn with various other cations. At the same structures, 55 r²SCAN barriers differed in VASP by 0.04 eV (root mean square; 5% of their mean). Against the RPA at the same structures, 227 barriers differed by 14% of their mean in r²SCAN, 8% in HSE06, 7% in DD-PBE0 and 18% in HISS (root mean squares). On average r²SCAN's were 7% lower, and HISS's 7% higher. The following tests are of the same methods in amorphous In–Ga–Zn oxides, and not in this film. At 34 sites r²SCAN's search was repeated with twice the effort and another seed. Of their 50 lowest barriers, 37 stayed within 0.05 eV. The rest moved by a median of 24%, and three several-fold, mostly as the defect began in another form. At the full cutoff and with opposite finite differences, 12 hops' r²SCAN prefactors moved by 0.08 of a decade (root mean square; 20%), but the harmonic approximation itself wasn't tested. Converged again in cells eight times as large, in r²SCAN at the lower cutoff, 61 barriers moved by 0.10 eV (root mean square; 12% of their mean), and most where the defect rearranges the film widely. Nine more had saddles whose filled level lay over r²SCAN's conduction edge or within 0.3 eV of it, and at least four of those ionised. Even with their electrons kept at the defect, the nine fell by 25% on average (17% in HSE06 at those structures), and two by over 75%. ", "lab_check": "Nothing that this method gives for defects in this film has been checked against measurements. Against six measured amorphous oxides with Sn or Mg, HSE06's gaps were on average 31% too narrow, and HISS's and DD-PBE0's 12 and 15% off (root mean squares). What follows is of the same method in oxides of In, Ga and Zn alone. We found no measured barrier or rate that is known to be this defect's, so these values are unchecked. Models of films' anneals and transistors' drift that were built on like calculations have missed their tests against measurements.", "cell": {"atoms": "Sn52 O104", "side_Å": 12.71, "film's_density_g/cm³": 6.41}, "site": "cell 3, site 63 (Sn3), an O that was chosen at random, apart from its cell's others", "charges": [{"charge": "+2", "start": {"vacant_O_site_in_the_perfect_film,_which_isn't_the_chosen_one": {"its_metals_(and_how_many_O_each_has)": "Sn at 2.09 Å (6 O), Sn at 2.13 Å (6 O), Sn at 2.20 Å (6 O)", "Bader_charge_e": -1.26, "electron's_potential_energy_over_the_mean_at_O_eV": 0.23}}, "search": "25 relaxations at neighbouring places, 50 NEBs and 64 saddles, after pooling with another search in this cell", "hops": [{"hop": "the vacancy moves", "saddles_on_the_way": 2, "film's_change": {"furthest_move": "O by 2.07 Å", "move_over_0.5_Å": "6 O and 2 Sn", "bonds_broken": "7 Sn–O", "bonds_made": "5 Sn–O"}, "saddle": {"its_unstable_mode_moves_most": "O", "moving_O's_metals": "Sn at 1.99 Å (5 O), Sn at 2.01 Å (6 O), Sn at 2.53 Å (6 O)", "atoms_within_3.5_Å_of_the_moving_O_xyz": "O 0.00 0.00 0.00; Sn 1.76 0.29 0.89; Sn -1.15 -1.06 -1.26; O 0.29 0.70 2.31; Sn -0.99 -0.96 2.12; O -1.97 -1.67 0.54; O -1.42 0.78 -2.18; O 2.57 -0.74 -0.70; Sn -0.94 2.54 -1.31; O 0.25 -1.05 -2.82; O 0.08 -2.85 -1.07; O -2.53 2.05 -0.04; Sn 1.86 -2.09 -2.06", "imaginary_wavenumber_cm⁻¹": 134}, "end": {"metals_about_the_emptied_site": "Sn3"}, "end_over_the_start_eV": {"r²SCAN": 0.89, "HSE06": 0.75, "DD-PBE0": 0.74, "HISS": 0.58, "HSE06, relaxed": 0.75}, "barrier_eV": {"r²SCAN": 1.18, "HSE06": 1.07, "DD-PBE0": 1.06, "HISS": 0.91, "HSE06, relaxed": 1.05}, "barrier's_range_across_methods": {"eV": 0.27, "percent_of_their_mean": 26}, "zero-point_change_eV": 0.04, "rates": {"100 °C": {"prefactor_THz": 4.0, "log10_of_the_rate_per_second": {"r²SCAN": -3.4, "HSE06": -1.8, "DD-PBE0": -1.7, "HISS": 0.3, "HSE06, relaxed": -1.5}, "range_in_decades": 3.7}, "250 °C": {"prefactor_THz": 5.2, "log10_of_the_rate_per_second": {"r²SCAN": 1.3, "HSE06": 2.5, "DD-PBE0": 2.5, "HISS": 3.9, "HSE06, relaxed": 2.6}, "range_in_decades": 2.6}, "400 °C": {"prefactor_THz": 5.8, "log10_of_the_rate_per_second": {"r²SCAN": 3.9, "HSE06": 4.8, "DD-PBE0": 4.8, "HISS": 5.9, "HSE06, relaxed": 4.9}, "range_in_decades": 2.0}}}, {"hop": "the vacancy moves", "saddles_on_the_way": 2, "film's_change": {"furthest_move": "O by 2.08 Å", "move_over_0.5_Å": "8 O and 3 Sn", "bonds_broken": "8 Sn–O", "bonds_made": "5 Sn–O"}, "saddle": {"its_unstable_mode_moves_most": "O", "moving_O's_metals": "Sn at 1.96 Å (6 O), Sn at 1.96 Å (5 O)", "atoms_within_3.5_Å_of_the_moving_O_xyz": "O 0.00 0.00 0.00; Sn -0.90 -1.38 1.07; Sn 1.88 0.34 -0.48; O 1.13 1.51 -1.86; O -1.64 -1.98 -0.77; O -1.67 0.09 2.28; O 0.58 -1.74 2.29; Sn -1.03 -1.19 -2.52; O 2.42 -1.18 -1.65; O 2.89 -0.74 1.04; O -2.31 2.04 -1.11; O 0.23 3.02 1.40; Sn -0.87 1.91 2.63; Sn -0.55 2.43 -2.32", "imaginary_wavenumber_cm⁻¹": 118}, "end": {"metals_about_the_emptied_site": "Sn3"}, "end_over_the_start_eV": {"r²SCAN": 0.87, "HSE06": 0.77, "DD-PBE0": 0.76, "HISS": 0.6, "HSE06, relaxed": 0.78}, "barrier_eV": {"r²SCAN": 1.34, "HSE06": 1.24, "DD-PBE0": 1.23, "HISS": 1.1, "HSE06, relaxed": 1.23}, "barrier's_range_across_methods": {"eV": 0.23, "percent_of_their_mean": 19}, "zero-point_change_eV": 0.03, "rates": {"100 °C": {"prefactor_THz": 5.2, "log10_of_the_rate_per_second": {"r²SCAN": -5.4, "HSE06": -4.0, "DD-PBE0": -3.9, "HISS": -2.2, "HSE06, relaxed": -3.9}, "range_in_decades": 3.2}, "250 °C": {"prefactor_THz": 6.6, "log10_of_the_rate_per_second": {"r²SCAN": -0.1, "HSE06": 0.9, "DD-PBE0": 1.0, "HISS": 2.2, "HSE06, relaxed": 0.9}, "range_in_decades": 2.3}, "400 °C": {"prefactor_THz": 7.3, "log10_of_the_rate_per_second": {"r²SCAN": 2.8, "HSE06": 3.6, "DD-PBE0": 3.7, "HISS": 4.6, "HSE06, relaxed": 3.6}, "range_in_decades": 1.8}}}, {"hop": "the vacancy moves", "saddles_on_the_way": 3, "at_the_highest": "a rearrangement on the way", "film's_change": {"furthest_move": "O by 2.20 Å", "move_over_0.5_Å": "9 O and 4 Sn", "bonds_broken": "8 Sn–O", "bonds_made": "7 Sn–O"}, "saddle": {"its_unstable_mode_moves_most": "Sn", "moving_O's_metals": "Sn at 2.02 Å (6 O), Sn at 2.10 Å (6 O), Sn at 2.51 Å (6 O)", "atoms_within_3.5_Å_of_the_moving_O_xyz": "O 0.00 0.00 0.00; Sn 0.19 1.46 1.38; Sn -0.41 0.45 -2.01; Sn -0.78 -1.79 1.58; O -0.13 -0.14 2.71; O -1.88 1.56 1.34; O -1.61 -1.20 -2.04; O 1.20 -0.78 -2.52; O -1.86 1.82 -1.68; O 2.18 1.38 1.99; O 1.23 1.70 -2.52; O -0.25 3.24 0.45; O -1.95 -2.72 0.12; O 0.60 -3.19 1.19", "imaginary_wavenumber_cm⁻¹": 52}, "end": {"metals_about_the_emptied_site": "Sn3"}, "end_over_the_start_eV": {"r²SCAN": -0.05, "HSE06": -0.14, "DD-PBE0": -0.15, "HISS": -0.34, "HSE06, relaxed": -0.14}, "barrier_eV": {"r²SCAN": 1.35, "HSE06": 1.29, "DD-PBE0": 1.28, "HISS": 1.15, "HSE06, relaxed": 1.26}, "barrier's_range_across_methods": {"eV": 0.2, "percent_of_their_mean": 16}, "zero-point_change_eV": 0.0, "rates": {"100 °C": {"prefactor_THz": 89.0, "log10_of_the_rate_per_second": {"r²SCAN": -4.3, "HSE06": -3.4, "DD-PBE0": -3.3, "HISS": -1.6, "HSE06, relaxed": -3.1}, "range_in_decades": 2.7}, "250 °C": {"prefactor_THz": 110.0, "log10_of_the_rate_per_second": {"r²SCAN": 1.0, "HSE06": 1.6, "DD-PBE0": 1.7, "HISS": 2.9, "HSE06, relaxed": 1.9}, "range_in_decades": 1.9}, "400 °C": {"prefactor_THz": 120.0, "log10_of_the_rate_per_second": {"r²SCAN": 3.9, "HSE06": 4.4, "DD-PBE0": 4.5, "HISS": 5.4, "HSE06, relaxed": 4.6}, "range_in_decades": 1.5}}}, {"hop": "the vacancy moves", "saddles_on_the_way": 4, "at_the_highest": "a rearrangement on the way", "film's_change": {"furthest_move": "O by 2.05 Å", "move_over_0.5_Å": "9 O and 4 Sn", "bonds_broken": "6 Sn–O", "bonds_made": "4 Sn–O"}, "saddle": {"its_unstable_mode_moves_most": "O", "moving_O's_metals": "Sn at 1.97 Å (5 O), Sn at 2.05 Å (6 O), Sn at 2.40 Å (6 O)", "atoms_within_3.5_Å_of_the_moving_O_xyz": "O 0.00 0.00 0.00; Sn -1.87 0.39 -0.46; Sn 1.63 -1.09 -0.61; Sn 0.80 1.80 -1.37; O 2.29 0.87 -0.29; O -0.97 2.29 -0.42; O -2.10 -1.70 -0.43; O 1.23 -0.03 -2.47; O 1.39 -2.11 1.27; O 0.31 -2.75 -1.06; Sn -0.13 0.51 3.13; O -2.81 1.29 1.01; O -0.28 2.37 2.47", "imaginary_wavenumber_cm⁻¹": 78}, "end": {"metals_about_the_emptied_site": "Sn3"}, "end_over_the_start_eV": {"r²SCAN": 1.29, "HSE06": 1.08, "DD-PBE0": 1.06, "HISS": 0.8, "HSE06, relaxed": 1.09}, "barrier_eV": {"r²SCAN": 1.55, "HSE06": 1.4, "DD-PBE0": 1.4, "HISS": 1.25, "HSE06, relaxed": 1.39}, "barrier's_range_across_methods": {"eV": 0.3, "percent_of_their_mean": 21}, "zero-point_change_eV": 0.05, "other_saddles_that_slow_it": [{"over_r²SCAN's_highest_eV": {"r²SCAN": -0.02, "HSE06": -0.06, "DD-PBE0": -0.07, "HISS": -0.14}, "imaginary_wavenumber_cm⁻¹": 44, "zero-point_change_eV": 0.06, "prefactor_THz": {"100 °C": 0.74, "250 °C": 1.1, "400 °C": 1.4}}], "rates": {"100 °C": {"prefactor_THz": 0.91, "log10_of_the_rate_per_second": {"r²SCAN": -9.2, "HSE06": -7.0, "DD-PBE0": -7.0, "HISS": -5.0, "HSE06, relaxed": -6.9}, "range_in_decades": 4.2}, "250 °C": {"prefactor_THz": 1.3, "log10_of_the_rate_per_second": {"r²SCAN": -3.1, "HSE06": -1.5, "DD-PBE0": -1.4, "HISS": 0.0, "HSE06, relaxed": -1.4}, "range_in_decades": 3.1}, "400 °C": {"prefactor_THz": 1.5, "log10_of_the_rate_per_second": {"r²SCAN": 0.3, "HSE06": 1.6, "DD-PBE0": 1.6, "HISS": 2.7, "HSE06, relaxed": 1.6}, "range_in_decades": 2.4}}, "notes": ["Its rates count the other saddle given too, while the barrier and the prefactor beside them are those of r²SCAN's highest alone. A height over it is from single points at both saddles, as the search left them, with spin tested only at a narrow gap. Relaxed HSE06 takes HSE06's."]}]}, {"charge": "0", "start": {"vacant_O_site_in_the_perfect_film": {"its_metals_(and_how_many_O_each_has)": "Sn at 2.00 Å (6 O), Sn at 2.05 Å (6 O), Sn at 2.22 Å (6 O)", "Bader_charge_e": -1.32, "electron's_potential_energy_over_the_mean_at_O_eV": 0.42}, "trapped_electrons": {"of_the_highest_filled_level": "Sn with 5 O has 24% (and gains 0.82 e), Sn with 6 O has 10% (and gains 0.35 e)", "closest_of_those_metals": "Sn–Sn at 2.99 Å, against 3.58 in the perfect film"}}, "search": "15 relaxations at neighbouring places, 14 NEBs and 17 saddles", "ionising": "It can give electrons to the conduction band. In r²SCAN the lowest such way found has its top 0.10 eV over the start. That is only an upper bound, and has no rate, since the band lies well over its true edge at this k-point.", "hops": "None with a converged saddle and its electrons trapped all the way was found within about 3.5 eV, which doesn't show that there is none.", "notes": ["The search went on past any minimum in which its electrons stayed on the same two metals, or in the same lone pair of a Sn, Sb or Ge, and counted that as its own site."]}], "note_on_the_runs": "A run of rough relaxations has up to four, with the time of all and the steps of the longest.", "run_times": ["rough r²SCAN relaxations of a search, in our DFT code, 12 runs (155 atoms): 97 to 1,553 s each on 4 vCPUs (AMD EPYC, AMD EPYC 9755, Intel Xeon).", "rough r²SCAN bands, with their saddles and descents, in our DFT code, 64 runs (155 atoms): 283 to 5,748 s each on 4 vCPUs (AMD EPYC, AMD EPYC 9755, Intel Xeon).", "r²SCAN saddle search and single point, in our DFT code, 5 runs (155 atoms): 281 to 540 s each on 8 vCPUs (AMD EPYC 9755, Intel Xeon).", "a rough r²SCAN saddle and its descents, in our DFT code (155 atoms): 696 s on 4 vCPUs (AMD EPYC 9755).", "single points in HSE06, DD-PBE0, HISS, with the search for lower states, in our DFT code, 8 runs (155 atoms): 34 to 50 s each on one H100.", "HSE06 saddle search and single point, in our DFT code, 4 runs (155 atoms): 26 to 31 s each on one H100.", "r²SCAN relaxation and single point, in our DFT code, 4 runs (155 atoms): 186 to 253 s each on 8 vCPUs (AMD EPYC, AMD EPYC 9755).", "HSE06 relaxation and single point, in our DFT code, 4 runs (155 atoms): 19 to 21 s each on one H100.", "the whole cell's rough r²SCAN force constants, by finite differences, in our DFT code, 6 runs (155 atoms): 132 to 157 s each on one H100.", "single points in r²SCAN, HSE06, DD-PBE0, HISS, with the search for lower states, in our DFT code, 2 runs (155 atoms): 42 to 55 s each on one H100."]}